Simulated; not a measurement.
{"material": "R-3m NaHoS₂(10-14) on I4/mmm BaO₂(001)", "family": "junctions of semiconductors and insulators", "design": {"substrate": "BaO2", "film": "NaHoS2", "fit": 1}, "method": "One abrupt interface between two stoichiometric slabs in vacuum, at 0 K, with the film strained to the substrate. Indices are on the axes of each space group's standard setting. Each crystal was relaxed beforehand in r²SCAN+rVV10 in VASP. The learned potential PET-MAD ranked its faces and endings, and with D3 chose the arrangement, and but for magnetic metals and some other magnets set the film's thinning and inner displacements and each slab's far face, which DFT holds as they are. r²SCAN+rVV10 in our DFT code (PAW, 480 eV, dipole correction) relaxed up to 6 Å on each side of the interface, and the same atoms of each slab alone, for up to three pairs of endings. The values are those of the pair with the highest work of separation less the cost of its two cuts, which is the potential's less what the bare slabs gain in DFT. Band edges are those of the unstrained bulk crystals in HSE06, plus any spin–orbit shift from r²SCAN in VASP, lined up by the atoms' potentials in each slab's middle, and followed to the interface along any field there.", "check_against_measurements": {"summary": "The valence offsets were compared with published measurements on 103 pairs, whatever face was measured, and the conduction offsets on 40, many of them derived from measured gaps. They were 0.91 and 0.93 eV off (root mean square). Half of the valence offsets were within 0.38 eV, but 19 missed by over 1 eV, and the worst by 3.9 eV. Sorted afterwards, those with a face that is said to be made neutral by a partly filled plane, or with a warning of a field, did no better than predicting no change, and those with a gap of over 6 eV were about 1.2 eV off. The work and the dipole are unchecked. About a fifth of the library was added after this comparison: most of its magnets, ordered alloys and semimetals, every crystal of over 24 atoms, and those with Pr, Nd or a noble gas.", "properties": {"valence offset": {"bar": "missed, with a mean error in a change of 0.92 eV, against a bar of 0.35 and 1.76 for predicting no change", "least_change_taken_as_resolved": "0.95 eV"}, "conduction offset": {"bar": "missed, with a mean error in a change of 0.70 eV, against a bar of 0.35 and 1.42 for predicting no change", "least_change_taken_as_resolved": "0.95 eV"}}}, "known_limit": "Where our DFT code holds a lanthanide's 4f shell in the core, it uses pslibrary's PAW files with an added f projector. That projector was set by agreement with VASP, so a repeat in VASP isn't wholly independent. Our DFT code often warns that a k-mesh, which is shifted off Γ, lacks the crystal's symmetry. For 107 bulk crystals with that warning, the HSE06 gaps were within 0.1 eV of VASP's. Its effect on the slabs is untested.", "warnings": ["The 4f electrons of Ho are held in the core, as for a trivalent atom, by pslibrary's PAW files with an added f projector that was set by agreement with VASP.", "Nothing tests how far the two crystals would react in time, or whether this interface could be grown. Other faces, endings or oxygen contents can give very different values."], "substrate": {"formula": "BaO2", "space_group": "I4/mmm", "lattice_lengths_A": [3.79, 3.79, 6.813], "face": "(001)", "cells_in_the_ending": 1, "outer_planes_before_relaxing": "O, Ba at 0.7 Å, O at 1.5 Å", "on_the_relaxed_bare_face": "each element's outermost atom lies at a depth of 0.0 Å for O and 0.8 Å for Ba", "hse06_gap_eV": 3.86, "r2scan_rvv10_gap_without_spin_orbit_coupling_eV": 2.68, "spin_orbit_coupling_included": true, "bare_ionisation_energy_eV": 5.54, "bare_electron_affinity_eV": 1.68}, "film": {"formula": "NaHoS2", "space_group": "R-3m", "lattice_lengths_A": [3.932, 3.932, 19.651], "face": "(10-14)", "cells_in_the_ending": 1, "outer_planes_before_relaxing": "NaHoS₂, NaHoS₂ at 2.9 Å", "on_the_relaxed_bare_face": "each element's outermost atom lies at a depth of 0.0 Å for S, 0.2 Å for Na and 0.4 Å for Ho", "note": "The lattice lengths are the unstrained crystal's, and the bare levels the strained film's.", "hse06_gap_eV": 3.11, "r2scan_rvv10_gap_without_spin_orbit_coupling_eV": 2.61, "spin_orbit_coupling_included": true, "bare_ionisation_energy_eV": 5.75, "bare_electron_affinity_eV": 2.64}, "fit": "1 cell of NaHoS₂(10-14) on 2 of BaO₂(001), with [1-210] along [100], in 28.7 Å² and 64 atoms; the film is strained by −3.6% and −4.9% in the plane and +2.4% along its normal", "values": {"valence_offset_eV": 1.27, "conduction_offset_eV": 0.52, "work_of_separation_J_per_m2": 1.09, "shortest_distance_across_A": 2.25, "interface_dipole_eV": 1.48, "alignment": "staggered (type II), with the lower conduction edge in BaO₂ and the higher valence edge in NaHoS₂"}, "standard_errors": {}, "definitions": {"valence_offset_eV": "The film's valence edge less the substrate's.", "conduction_offset_eV": "The film's conduction edge less the substrate's.", "work_of_separation_J_per_m2": "The energy to part the interface into two relaxed slabs, with the film still strained.", "shortest_distance_across_A": "The shortest distance between an atom of the substrate and one of the film.", "interface_dipole_eV": "How far joining raises the film's levels against the substrate's, from where a common vacuum level puts them."}, "search": ["the learned potential PET-MAD, with D3's dispersion, relaxed 32 placings, and has a work of separation of 1.08 J/m² for this one", "BaO₂ ends, before relaxing and in one cell of its face, in O, Ba at 0.7 Å, O at 1.5 Å", "NaHoS₂ ends, before relaxing and in one cell of its face, in NaHoS₂, NaHoS₂ at 2.9 Å", "the potential has no spin, and was given Y in place of Ho"], "other_endings": [], "bonding": "shortest distance across 2.25 Å (Ho–O, the film's atom first); contacts within 1.17 times their covalent radii and 0.7 Å of both atoms' shortest: Ho–O 3.5 per nm² at 2.25 Å, Na–O 3.5 per nm² at 2.46 Å, S–Ba 7.0 per nm² at 3.09–3.19 Å", "structure": {"cell_A": [[3.79, 0.0, 0.0], [0.0, 7.581, 0.0], [0.0, 0.0, 51.84]], "symbols": "O Ba O O Ba O O Ba O O Ba O O Ba O O Ba O O Ba O O Ba O O Ba O O Ba O O Ba O O Ba O S Na Ho S S Na Ho S S Na Ho S S Na Ho S S Na Ho S S Na Ho S S Na Ho S", "substrate_atoms": 36, "positions_from_the_learned_potential_A": [[3.79, 3.78, 6.74], [1.89, 1.88, 7.5], [3.78, 7.57, 8.24], [1.89, 1.9, 10.14], [3.79, 7.57, 10.88], [1.9, 1.9, 11.62], [3.79, 3.79, 13.53], [1.9, 1.9, 14.28], [0.0, 0.0, 15.02], [1.9, 1.9, 16.94], [0.0, 0.0, 17.69], [1.9, 1.9, 18.43], [3.79, 3.79, 20.35], [1.89, 1.89, 21.06], [0.0, 7.56, 21.83], [1.9, 1.89, 23.7], [0.0, 0.05, 24.48], [1.9, 1.89, 25.19], [3.79, 7.57, 6.74], [1.89, 5.67, 7.5], [3.78, 3.78, 8.24], [1.89, 5.69, 10.14], [3.79, 3.78, 10.88], [1.9, 5.69, 11.62], [3.79, 7.58, 13.53], [1.9, 5.69, 14.28], [0.0, 3.79, 15.02], [1.9, 5.69, 16.94], [0.0, 3.79, 17.69], [1.9, 5.69, 18.43], [3.79, 7.58, 20.35], [1.9, 5.68, 21.06], [0.0, 3.81, 21.83], [1.9, 5.7, 23.86], [0.0, 3.73, 24.48], [1.91, 5.72, 25.33], [0.01, 3.47, 45.1], [1.9, 5.4, 44.88], [1.9, 1.72, 44.72], [0.01, 7.39, 44.75], [1.9, 1.64, 42.05], [0.0, 3.56, 42.01], [0.01, 7.32, 42.0], [1.9, 5.46, 41.86], [0.0, 7.37, 39.23], [1.9, 1.7, 39.1], [1.9, 5.49, 39.1], [0.01, 3.6, 38.97], [1.9, 5.53, 36.36], [0.0, 7.43, 36.23], [0.0, 3.64, 36.23], [1.9, 1.76, 36.1], [0.0, 3.68, 33.5], [1.9, 5.59, 33.37], [1.9, 1.8, 33.37], [0.01, 7.49, 33.24], [1.9, 1.83, 30.63], [0.0, 3.75, 30.47], [0.0, 7.53, 30.47], [1.9, 5.67, 30.35], [0.0, 7.54, 27.71], [1.9, 1.91, 27.62], [1.9, 5.62, 27.58], [0.0, 3.8, 27.6]], "relaxed_positions_A": [[3.79, 3.78, 6.74], [1.89, 1.88, 7.5], [3.78, 7.57, 8.24], [1.89, 1.9, 10.14], [3.79, 7.57, 10.88], [1.9, 1.9, 11.62], [3.79, 3.79, 13.53], [1.9, 1.9, 14.28], [0.0, 0.0, 15.02], [1.9, 1.9, 16.94], [0.0, 0.0, 17.69], [1.9, 1.9, 18.43], [3.79, 3.79, 20.35], [1.9, 1.89, 21.09], [0.0, 7.56, 21.83], [1.9, 1.88, 23.71], [0.0, 0.05, 24.51], [1.9, 1.89, 25.19], [3.79, 7.57, 6.74], [1.89, 5.67, 7.5], [3.78, 3.78, 8.24], [1.89, 5.69, 10.14], [3.79, 3.78, 10.88], [1.9, 5.69, 11.62], [3.79, 7.58, 13.53], [1.9, 5.69, 14.28], [0.0, 3.79, 15.02], [1.9, 5.69, 16.94], [0.0, 3.79, 17.69], [1.9, 5.69, 18.43], [3.79, 7.58, 20.35], [1.9, 5.69, 21.09], [0.0, 3.81, 21.83], [1.9, 5.7, 23.87], [0.0, 3.74, 24.5], [1.9, 5.7, 25.34], [0.01, 3.47, 45.06], [1.9, 5.39, 44.84], [1.9, 1.72, 44.68], [0.01, 7.38, 44.71], [1.9, 1.63, 42.02], [0.0, 3.56, 41.98], [0.0, 7.31, 41.96], [1.9, 5.45, 41.82], [0.0, 7.37, 39.19], [1.9, 1.69, 39.06], [1.9, 5.48, 39.06], [0.0, 3.6, 38.93], [1.9, 5.52, 36.33], [0.0, 7.43, 36.2], [0.0, 3.64, 36.2], [1.9, 1.75, 36.07], [0.0, 3.67, 33.46], [1.9, 5.58, 33.33], [1.9, 1.79, 33.33], [0.0, 7.49, 33.2], [1.9, 1.81, 30.61], [0.0, 3.75, 30.47], [0.0, 7.53, 30.47], [1.9, 5.68, 30.33], [0.0, 7.54, 27.7], [1.9, 1.91, 27.65], [1.9, 5.62, 27.59], [0.0, 3.81, 27.59]], "largest_force_eV_per_A": 0.009}, "run_times": ["structure search with the learned potential PET-MAD and D3 (64 atoms): 70 s on 16 vCPUs (AMD EPYC).", "r²SCAN+rVV10 potentials and edges of a bulk crystal in our DFT code, 2 runs (3 to 4 atoms): 4 s each on 16 vCPUs (AMD EPYC, Intel Xeon).", "HSE06 band edges of a bulk crystal in our DFT code (3 atoms): 8 s on 16 vCPUs (AMD EPYC).", "HSE06 band edges of a bulk crystal in our DFT code (4 atoms): 23 s on 16 vCPUs (Intel Xeon).", "r²SCAN+rVV10 relaxation of a slab in our DFT code, 3 runs (28 to 64 atoms): 38 to 144 s each on 16 vCPUs (Intel Xeon).", "r²SCAN+rVV10 single point of a slab in our DFT code, 3 runs (28 to 64 atoms): 15 to 102 s each on 16 vCPUs (AMD EPYC, Intel Xeon)."]}